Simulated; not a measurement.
{"series": "Adsorption of SiMe3(NMe2) on H-ended (100) faces, beyond DFT", "what_changes": "the semiconductor", "about": "These values are gathered from the members' own records, and the series may have further members that aren't given here. A pair of members is compared in the methods that have both. The methods disagree on it if two put it in opposite orders, each by more than any stated margin, and it's otherwise too close to tell if one is within that margin. Signs are counted likewise. A percentage is null where the mean size is within the margin. Agreement between methods doesn't show that they're right.", "quantities": [{"quantity": "adsorption energy, in eV", "methods_and_checks": ["Plane-wave PAW DFT, with one adsorbate in a periodic slab's cell. A learned potential proposed the poses, r²SCAN+rVV10 relaxed the best, and the other functionals took its lowest structure, which they relaxed again on metals and left as it was elsewhere, so another form may be lower in them. Each value is for the lowest structure found in which the adsorbate stays whole, counted from the clean slab and the free adsorbate, and is negative for binding. A member that reacted in every start, or in effect in its lowest structure, is missing. Reactions weren't searched for and no barrier was calculated, so a member with no remark on a lower product may be only metastable too. Members can also differ in their cell, as each one's coverage shows, and unlike surfaces in their slab's thickness and in how fully they're ended. The methods beyond DFT are single points on r²SCAN+rVV10's structures. The RPA takes the whole slab and PBEsol's orbitals, and rSE adds renormalised single excitations. A CCSD(T)-corrected value is RPA+rSE's on the slab, or failing that r²SCAN+rVV10's, plus CCSD(T)'s difference from it on a capped cluster."], "members": [{"member": "Si(100)-(2×1), with one H on each dimer atom", "note": "0.8 per nm²; no bond to the surface; in r²SCAN+rVV10 its class is unchecked against measurements; in CCSD(T) its class is unchecked against measurements", "CCSD(T)-corrected": -0.42, "RPA+rSE": -0.43, "RPA": -0.29, "r²SCAN+rVV10": -0.45, "rev-vdW-DF2": -0.45, "RPBE-D3": -0.41, "HSE06-D3": -0.55, "ωB97M-V": -0.53}, {"member": "Si₀.₅Ge₀.₅(100)-(2×1), with one H on each dimer atom", "note": "0.8 per nm²; no bond to the surface; in r²SCAN+rVV10 its class is unchecked against measurements; in RPA+rSE its class is unchecked against measurements", "RPA+rSE": -0.46, "RPA": -0.33, "r²SCAN+rVV10": -0.47, "rev-vdW-DF2": -0.46, "RPBE-D3": -0.46, "HSE06-D3": -0.59, "ωB97M-V": -0.54}], "agreement": {"margin": 0.05, "all methods": {"on_each_member's_sign": {"agree": 2, "disagree": 0}, "on_each_pair's_order": {"agree": 0, "disagree": 0, "too_close_to_tell": 1}}, "RPA against RPA+rSE": {"on_each_member's_sign": {"agree": 2, "disagree": 0}, "on_each_pair's_order": {"agree": 0, "disagree": 0, "too_close_to_tell": 1}, "mean_difference": 0.135, "mean_absolute_difference_as_percent_of_the_mean_size": 30.3, "mean_absolute_difference_in_changes_between_members_as_percent_of_their_mean_size": null}, "r²SCAN+rVV10 against RPA+rSE": {"on_each_member's_sign": {"agree": 2, "disagree": 0}, "on_each_pair's_order": {"agree": 0, "disagree": 0, "too_close_to_tell": 1}, "mean_difference": -0.015, "mean_absolute_difference_as_percent_of_the_mean_size": 3.4, "mean_absolute_difference_in_changes_between_members_as_percent_of_their_mean_size": null}, "rev-vdW-DF2 against RPA+rSE": {"on_each_member's_sign": {"agree": 2, "disagree": 0}, "on_each_pair's_order": {"agree": 0, "disagree": 0, "too_close_to_tell": 1}, "mean_difference": -0.01, "mean_absolute_difference_as_percent_of_the_mean_size": 2.2, "mean_absolute_difference_in_changes_between_members_as_percent_of_their_mean_size": null}, "RPBE-D3 against RPA+rSE": {"on_each_member's_sign": {"agree": 2, "disagree": 0}, "on_each_pair's_order": {"agree": 0, "disagree": 0, "too_close_to_tell": 1}, "mean_difference": 0.01, "mean_absolute_difference_as_percent_of_the_mean_size": 2.2, "mean_absolute_difference_in_changes_between_members_as_percent_of_their_mean_size": null}, "HSE06-D3 against RPA+rSE": {"on_each_member's_sign": {"agree": 2, "disagree": 0}, "on_each_pair's_order": {"agree": 0, "disagree": 0, "too_close_to_tell": 1}, "mean_difference": -0.125, "mean_absolute_difference_as_percent_of_the_mean_size": 28.1, "mean_absolute_difference_in_changes_between_members_as_percent_of_their_mean_size": null}, "ωB97M-V against RPA+rSE": {"on_each_member's_sign": {"agree": 2, "disagree": 0}, "on_each_pair's_order": {"agree": 0, "disagree": 0, "too_close_to_tell": 1}, "mean_difference": -0.09, "mean_absolute_difference_as_percent_of_the_mean_size": 20.2, "mean_absolute_difference_in_changes_between_members_as_percent_of_their_mean_size": null}}}]}